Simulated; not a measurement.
{"material": "Fd-3m Si(110) on Fm-3m K₂SiF₆(110)", "family": "junctions of semiconductors and insulators", "design": {"substrate": "K2SiF6", "film": "Si", "fit": 1}, "method": "One abrupt interface between two stoichiometric slabs in vacuum, at 0 K, with the film strained to the substrate. Each crystal was relaxed beforehand in r²SCAN+rVV10 in VASP. The learned potential PET-MAD ranked its faces and endings, and with D3 chose the arrangement, and but for a ferromagnet set the film's thinning and inner displacements and each slab's far face, which DFT holds as they are. r²SCAN+rVV10 in our DFT code (PAW, 480 eV, dipole correction) relaxed up to 6 Å on each side of the interface, and the same atoms of each slab alone, for up to three pairs of endings. The values are those of the pair with the highest work of separation less what its two cuts cost in the potential. Band edges are those of the unstrained bulk crystals in HSE06, plus any spin–orbit shift from r²SCAN in VASP, lined up by the atoms' potentials in each slab's middle, and followed to the interface along any field there.", "check_against_measurements": {"summary": "The valence offsets were compared with published measurements on 103 pairs, whatever face was measured, and the conduction offsets on 40, many of them derived from measured gaps. They were 0.91 and 0.93 eV off (root mean square). Half of the valence offsets were within 0.38 eV, but 19 missed by over 1 eV, and the worst by 3.9 eV. Sorted afterwards, those with a face that is said to be made neutral by a partly filled plane, or with a warning of a field, did no better than predicting no change, and those with a gap of over 6 eV were about 1.2 eV off. The work and the dipole are unchecked. About a fifth of the library was added after this comparison: most of its magnets, ordered alloys and semimetals, every crystal of over 24 atoms, and those with Pr, Nd or a noble gas.", "properties": {"valence offset": {"bar": "missed, with a mean error in a change of 0.92 eV, against a bar of 0.35 and 1.76 for predicting no change", "least_change_taken_as_resolved": "0.95 eV"}, "conduction offset": {"bar": "missed, with a mean error in a change of 0.70 eV, against a bar of 0.35 and 1.42 for predicting no change", "least_change_taken_as_resolved": "0.95 eV"}}}, "known_limit": "Our DFT code often warns that a k-mesh, which is shifted off Γ, lacks the crystal's symmetry. For 107 bulk crystals with that warning, the HSE06 gaps were within 0.1 eV of VASP's. Its effect on the slabs is untested. A slab of diamond, Si, Ge or a Si–Ge alloy has its far face, away from the interface, capped with hydrogen, which the counts of atoms include.", "warnings": ["Nothing tests whether the two crystals would react, or whether this interface could be grown. Other faces, endings or oxygen contents can give very different values."], "caution": "Some of these results are doubtful; see the notes after them.", "substrate": {"formula": "K2SiF6", "space_group": "Fm-3m", "lattice_lengths_A": [7.905, 7.905, 7.905], "face": "(110)", "cells_in_the_ending": 1, "outer_planes_before_relaxing": "F₂, K₂SiF₂ at 1.2 Å, F₂ at 2.4 Å, F₂ at 2.8 Å", "hse06_gap_eV": 10.2, "spin_orbit_coupling_included": false, "bare_ionisation_energy_eV": 10.39, "bare_electron_affinity_eV": 0.18}, "film": {"formula": "Si", "space_group": "Fd-3m", "lattice_lengths_A": [5.431, 5.431, 5.431], "face": "(110)", "cells_in_the_ending": 1, "outer_planes_before_relaxing": "Si₂, Si₂ at 1.9 Å", "hse06_gap_eV": 1.12, "spin_orbit_coupling_included": false, "bare_ionisation_energy_eV": 5.7, "bare_electron_affinity_eV": 4.59}, "fit": "2 cells of Si(110) on 1 of K₂SiF₆(110), with [001] along [1-10], in 44.2 Å² and 115 atoms; the film is strained by +2.9% and +2.9% in the plane and −1.3% along its normal", "values": {"valence_offset_eV": 6.44, "conduction_offset_eV": -2.65, "work_of_separation_J_per_m2": 0.22, "shortest_distance_across_A": 1.95, "interface_dipole_eV": 1.75, "alignment": "straddling (type I), with the lower conduction edge in Si and the higher valence edge in Si"}, "standard_errors": {}, "definitions": {"valence_offset_eV": "The film's valence edge less the substrate's.", "conduction_offset_eV": "The film's conduction edge less the substrate's.", "work_of_separation_J_per_m2": "The energy to part the interface into two relaxed slabs, with the film still strained.", "shortest_distance_across_A": "The shortest distance between an atom of the substrate and one of the film.", "interface_dipole_eV": "How far joining raises the film's levels against the substrate's, from where a common vacuum level puts them."}, "search": ["the learned potential PET-MAD, with D3's dispersion, relaxed 32 placings, and has a work of separation of 0.38 J/m² for this one", "K₂SiF₆ ends, before relaxing and in one cell of its face, in F₂, K₂SiF₂ at 1.2 Å, F₂ at 2.4 Å, F₂ at 2.8 Å", "Si ends, before relaxing and in one cell of its face, in Si₂, Si₂ at 1.9 Å"], "other_endings": [], "bonding": "shortest distance across 1.95 Å (Si–F, the film's atom first); contacts within 1.17 times their covalent radii and 0.7 Å of both atoms' shortest: Si–F 2.3 per nm² at 1.95 Å, Si–K 4.5 per nm² at 3.25–3.29 Å", "structure": {"cell_A": [[5.589, 0.0, 0.0], [0.0, 7.905, 0.0], [0.0, 0.0, 57.6]], "symbols": "F F K K Si F F F F F F K K Si F F F F F F K K Si F F F F F F K K Si F F F F F F K K Si F F F F F F K K Si F F F F F F K K Si F F F F Si Si Si Si Si Si Si Si Si Si Si Si Si Si Si Si Si Si Si Si Si Si Si Si H H Si Si Si Si Si Si Si Si Si Si Si Si Si Si Si Si Si Si Si Si Si Si Si Si H H", "substrate_atoms": 63, "positions_from_the_learned_potential_A": [[4.36, 0.01, 7.08], [1.22, 0.01, 7.08], [2.79, 1.87, 8.29], [2.79, 6.04, 8.28], [5.59, 0.0, 8.22], [5.59, 6.21, 8.27], [5.58, 1.7, 8.27], [1.19, 0.0, 9.46], [4.4, 0.0, 9.46], [1.6, 3.95, 9.81], [3.98, 3.95, 9.81], [5.59, 5.96, 11.06], [5.59, 1.95, 11.06], [2.79, 3.95, 11.02], [2.79, 2.26, 11.02], [2.79, 5.65, 11.03], [3.99, 3.95, 12.21], [1.59, 3.95, 12.21], [4.39, 0.0, 12.7], [1.2, 0.0, 12.7], [2.79, 1.98, 13.9], [2.79, 5.93, 13.9], [0.0, 0.0, 13.9], [5.59, 6.21, 13.9], [5.59, 1.7, 13.9], [1.2, 0.0, 15.1], [4.39, 0.0, 15.1], [1.59, 3.95, 15.49], [4.0, 3.95, 15.49], [0.0, 5.93, 16.69], [5.59, 1.98, 16.69], [2.79, 3.95, 16.69], [2.79, 2.25, 16.69], [2.79, 5.65, 16.69], [4.0, 3.95, 17.89], [1.59, 3.95, 17.89], [4.39, 0.0, 18.29], [1.2, 0.0, 18.29], [2.79, 1.98, 19.49], [2.79, 5.93, 19.49], [0.0, 0.0, 19.49], [0.0, 6.21, 19.49], [0.0, 1.7, 19.49], [1.2, 0.0, 20.69], [4.39, 0.0, 20.69], [1.6, 3.96, 21.19], [4.01, 3.97, 21.19], [0.02, 5.97, 22.29], [5.58, 2.01, 22.22], [2.81, 3.95, 22.37], [2.81, 2.26, 22.39], [2.81, 5.65, 22.4], [4.01, 3.95, 23.59], [1.61, 3.95, 23.59], [4.22, 0.08, 24.62], [0.96, 0.23, 23.9], [2.76, 2.15, 25.29], [2.82, 5.88, 25.09], [0.14, 0.01, 25.35], [0.1, 6.25, 25.17], [0.0, 1.64, 25.67], [1.54, 7.84, 26.22], [4.83, 7.59, 27.01], [1.42, 1.56, 49.26], [0.1, 3.54, 49.26], [4.23, 3.54, 47.41], [2.88, 1.56, 47.41], [1.45, 1.56, 45.53], [0.08, 3.53, 45.53], [4.24, 3.53, 43.64], [2.87, 1.55, 43.64], [1.45, 1.55, 41.74], [0.08, 3.53, 41.74], [4.24, 3.53, 39.85], [2.87, 1.55, 39.85], [1.45, 1.55, 37.95], [0.08, 3.53, 37.95], [4.24, 3.53, 36.06], [2.87, 1.55, 36.06], [1.45, 1.55, 34.16], [0.08, 3.53, 34.16], [4.25, 3.53, 32.26], [2.87, 1.55, 32.28], [1.42, 1.54, 30.4], [0.18, 3.55, 30.41], [3.99, 3.62, 28.93], [2.97, 1.6, 28.69], [2.22, 1.57, 50.52], [4.89, 3.54, 50.52], [1.42, 5.52, 49.26], [0.1, 7.49, 49.26], [4.23, 7.49, 47.41], [2.88, 5.51, 47.41], [1.45, 5.51, 45.53], [0.08, 7.48, 45.53], [4.24, 7.48, 43.64], [2.87, 5.5, 43.64], [1.45, 5.5, 41.74], [0.08, 7.48, 41.74], [4.24, 7.48, 39.85], [2.87, 5.5, 39.85], [1.45, 5.5, 37.95], [0.08, 7.48, 37.95], [4.24, 7.48, 36.06], [2.87, 5.5, 36.06], [1.45, 5.5, 34.16], [0.08, 7.48, 34.16], [4.24, 7.48, 32.25], [2.88, 5.51, 32.28], [1.5, 5.52, 30.36], [0.1, 7.46, 30.36], [4.11, 7.45, 28.61], [2.77, 5.5, 28.37], [2.22, 5.52, 50.52], [4.89, 7.49, 50.52]], "relaxed_positions_A": [[4.36, 0.01, 7.08], [1.22, 0.01, 7.08], [2.79, 1.87, 8.29], [2.79, 6.04, 8.28], [5.59, 0.0, 8.22], [5.59, 6.21, 8.27], [5.58, 1.7, 8.27], [1.19, 0.0, 9.46], [4.4, 0.0, 9.46], [1.6, 3.95, 9.81], [3.98, 3.95, 9.81], [5.59, 5.96, 11.06], [5.59, 1.95, 11.06], [2.79, 3.95, 11.02], [2.79, 2.26, 11.02], [2.79, 5.65, 11.03], [3.99, 3.95, 12.21], [1.59, 3.95, 12.21], [4.39, 0.0, 12.7], [1.2, 0.0, 12.7], [2.79, 1.98, 13.9], [2.79, 5.93, 13.9], [0.0, 0.0, 13.9], [5.59, 6.21, 13.9], [5.59, 1.7, 13.9], [1.2, 0.0, 15.1], [4.39, 0.0, 15.1], [1.59, 3.95, 15.49], [4.0, 3.95, 15.49], [0.0, 5.93, 16.69], [5.59, 1.98, 16.69], [2.79, 3.95, 16.69], [2.79, 2.25, 16.69], [2.79, 5.65, 16.69], [4.0, 3.95, 17.89], [1.59, 3.95, 17.89], [4.39, 0.0, 18.29], [1.2, 0.0, 18.29], [2.79, 1.98, 19.49], [2.79, 5.93, 19.49], [0.0, 0.0, 19.49], [0.0, 6.21, 19.49], [0.0, 1.7, 19.49], [1.2, 0.0, 20.69], [4.39, 0.0, 20.69], [1.57, 3.94, 21.11], [3.98, 3.94, 21.11], [-0.02, 5.93, 22.34], [5.55, 1.95, 22.33], [2.77, 3.92, 22.3], [2.77, 2.23, 22.28], [2.78, 5.62, 22.33], [3.97, 3.9, 23.51], [1.57, 3.91, 23.5], [4.2, -0.07, 24.42], [0.95, 0.03, 23.82], [2.72, 1.97, 25.14], [2.79, 5.77, 25.15], [0.08, -0.09, 25.27], [0.06, 6.13, 25.13], [-0.03, 1.57, 25.38], [1.49, 7.77, 26.13], [4.77, 7.64, 26.8], [1.54, 1.69, 49.2], [0.22, 3.67, 49.2], [4.35, 3.66, 47.36], [3.0, 1.68, 47.36], [1.56, 1.68, 45.47], [0.19, 3.66, 45.47], [4.36, 3.65, 43.58], [2.99, 1.67, 43.58], [1.56, 1.68, 41.69], [0.19, 3.65, 41.69], [4.36, 3.65, 39.79], [2.99, 1.67, 39.79], [1.56, 1.68, 37.9], [0.19, 3.65, 37.9], [4.36, 3.65, 36.0], [2.99, 1.67, 36.0], [1.56, 1.68, 34.11], [0.19, 3.65, 34.11], [4.34, 3.67, 32.19], [2.99, 1.68, 32.22], [1.59, 1.68, 30.33], [0.33, 3.68, 30.36], [4.07, 3.68, 29.03], [2.93, 1.75, 28.41], [2.34, 1.69, 50.47], [5.01, 3.67, 50.47], [1.54, 5.64, 49.2], [0.22, 7.62, 49.2], [4.35, 7.61, 47.36], [3.0, 5.64, 47.36], [1.56, 5.63, 45.47], [0.19, 7.61, 45.47], [4.36, 7.6, 43.58], [2.99, 5.63, 43.58], [1.56, 5.63, 41.69], [0.19, 7.6, 41.69], [4.36, 7.6, 39.79], [2.99, 5.63, 39.79], [1.56, 5.63, 37.9], [0.19, 7.6, 37.9], [4.36, 7.6, 36.0], [2.99, 5.63, 36.0], [1.56, 5.63, 34.11], [0.19, 7.6, 34.11], [4.37, 7.62, 32.19], [2.99, 5.66, 32.21], [1.59, 5.68, 30.32], [0.23, 7.63, 30.27], [4.14, 7.64, 28.65], [2.93, 5.6, 28.4], [2.34, 5.64, 50.47], [5.01, 7.62, 50.47]], "largest_force_eV_per_A": 0.039}, "notes_on_the_results": {"warnings": ["Alone, the slab of Si has states deep in its gap, as a face that isn't fully reconstructed does. Its bare levels, the dipole and the work may therefore be far from a real surface's."]}, "run_times": ["structure search with the learned potential PET-MAD and D3 (115 atoms): 315 s on 16 vCPUs (AMD EPYC).", "r²SCAN+rVV10 potentials and edges of a bulk crystal in our DFT code, 2 runs (2 to 9 atoms): 5 s each on 16 vCPUs (AMD EPYC, Intel Xeon).", "HSE06 band edges of a bulk crystal in our DFT code, 2 runs (2 to 9 atoms): 6 to 10 s each on 16 vCPUs (AMD EPYC, Intel Xeon).", "r²SCAN+rVV10 relaxation of a slab in our DFT code, 3 runs (52 to 115 atoms): 39 to 282 s each on 16 vCPUs (AMD EPYC).", "r²SCAN+rVV10 single point of a slab in our DFT code, 3 runs (52 to 115 atoms): 22 to 79 s each on 16 vCPUs (AMD EPYC, Intel Xeon)."]}